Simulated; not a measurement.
{"formula": "Rb3Rh2Br9", "space_group": "P6_3/mmc", "property": "phonon spectrum", "method": {"name": "harmonic phonons by finite displacements in r²SCAN+rVV10", "program": "The DFT code for the forces and phonopy 4.13 for the interpolation, with our own scripts for the force constants and sums", "known_error": "In our tests of r²SCAN on insulators without moments, the highest optical frequency at Γ, without any longitudinal shift, was typically 1.3% from the measured one (91 crystals) and the entropy at 298 K 1.2% (62), with nine in ten within about 6 and 4%, but one soft polar mode was 30% too low."}, "notes": ["The force constants are from frozen waves at 4 distinct wavevectors, on a superlattice that is at least 14 Å across.", "The LO–TO splitting is from Born charges and ε∞ found by perturbation theory with r²SCAN.", "The sums over the modes are given whether or not the crystal survives to each temperature, and leave out anharmonicity and thermal expansion.", "An instability between the calculated wavevectors could be missed, as could a weak one to a uniform strain.", "The Debye temperature is that of a Debye spectrum with the same mean frequency, and can lie far from the usual one, which rests on the sound waves.", "The dispersion's lines are in the reciprocal axes of the conventional cell, and run from Γ up to the wave that doubles the primitive cell. A point with * is interpolated, which is least sure for the lowest branches, and can make a real mode imaginary. At ζ = 0 the longitudinal modes have their shift for that direction.", "The remaining notes are on the crystal's structure and ground state.", "In our tests on compounds of Rh, Ir, Pd, Pt or Au with oxygen or a halogen, the gap in r²SCAN+rVV10 was typically 30 to 50% narrower than HSE06's, which may itself be too wide."], "values": {"has_imaginary_modes": false, "highest_frequency_cm-1": 269, "optical_frequencies_at_gamma_cm-1": [15, 15, 22, 22, 31, 31, 32, 36, 39, 46, 46, 54, 54, 55, 56, 56, 57, 57, 57, 58, 58, 60, 61, 62, 62, 64, 64, 65, 65, 66, 66, 74, 74, 91, 92, 92, 92, 93, 93, 96, 96, 101, 101, 106, 106, 115, 115, 116, 116, 116, 118, 124, 124, 125, 125, 131, 134, 145, 145, 146, 146, 168, 168, 169, 169, 177, 179, 194, 195, 245, 245, 247, 249, 249, 250, 250, 254, 254, 254, 269, 269], "frequencies_at_zone_boundary_cm-1": {"A": [8, 8, 8, 8, 23, 23, 28, 28, 28, 28, 35, 35, 50, 50, 50, 50, 55, 55, 57, 57, 57, 57, 60, 60, 60, 60, 65, 65, 65, 65, 69, 69, 70, 70, 70, 70, 92, 92, 92, 92, 94, 94, 94, 94, 104, 104, 104, 104, 115, 115, 115, 115, 117, 117, 124, 124, 124, 124, 133, 133, 146, 146, 146, 146, 168, 168, 168, 168, 178, 178, 194, 194, 247, 247, 247, 247, 252, 252, 252, 252, 254, 254, 269, 269], "M": [20, 29, 29, 30, 34, 41, 42, 42, 44, 46, 49, 49, 51, 54, 54, 55, 55, 55, 59, 59, 60, 61, 62, 63, 63, 64, 66, 66, 70, 70, 72, 72, 73, 75, 75, 80, 86, 87, 87, 94, 94, 94, 96, 98, 98, 99, 101, 103, 111, 111, 113, 114, 117, 120, 120, 121, 123, 123, 127, 128, 145, 145, 148, 148, 168, 169, 174, 175, 175, 175, 190, 190, 239, 240, 244, 246, 247, 248, 250, 251, 252, 255, 262, 262], "L": [25, 25, 29, 29, 37, 37, 42, 42, 45, 45, 52, 52, 52, 52, 54, 54, 56, 56, 59, 59, 59, 59, 64, 64, 64, 64, 66, 66, 67, 67, 73, 73, 76, 76, 78, 78, 85, 85, 89, 89, 95, 95, 98, 98, 98, 98, 102, 102, 111, 111, 113, 113, 119, 119, 121, 121, 123, 123, 127, 127, 145, 145, 148, 148, 168, 168, 174, 174, 175, 175, 190, 190, 239, 239, 245, 245, 248, 248, 249, 249, 254, 254, 262, 262]}, "dispersion_cm-1": {"(ζ, 0, 0)": {"ζ = 0": [0, 0, 0, 15, 15, 22, 22, 31, 31, 32, 36, 39, 46, 48, 54, 54, 55, 56, 56, 57, 57, 57, 59, 59, 60, 61, 62, 62, 64, 64, 65, 66, 66, 71, 74, 82, 91, 92, 92, 92, 93, 93, 96, 96, 101, 101, 106, 106, 115, 115, 116, 116, 116, 118, 124, 124, 125, 125, 131, 134, 145, 145, 146, 146, 168, 168, 169, 170, 177, 179, 194, 195, 245, 245, 247, 249, 249, 250, 250, 254, 254, 257, 269, 269], "ζ = 1/4*": [12, 19, 22, 29, 29, 35, 36, 37, 38, 39, 41, 42, 47, 52, 53, 55, 55, 56, 56, 57, 57, 59, 60, 60, 61, 63, 63, 65, 66, 67, 69, 69, 71, 73, 73, 81, 89, 89, 90, 93, 94, 95, 96, 97, 99, 101, 103, 105, 113, 114, 114, 115, 116, 118, 122, 123, 124, 125, 128, 131, 145, 146, 146, 147, 168, 169, 171, 172, 176, 178, 192, 193, 242, 245, 245, 247, 248, 249, 251, 252, 252, 257, 265, 265], "ζ = 1/2": [20, 29, 29, 30, 34, 41, 42, 42, 44, 46, 49, 49, 51, 54, 54, 55, 55, 55, 59, 59, 60, 61, 62, 63, 63, 64, 66, 66, 70, 70, 72, 72, 73, 75, 75, 80, 86, 87, 87, 94, 94, 94, 96, 98, 98, 99, 101, 103, 111, 111, 113, 114, 117, 120, 120, 121, 123, 123, 127, 128, 145, 145, 148, 148, 168, 169, 174, 175, 175, 175, 190, 190, 239, 240, 244, 246, 247, 248, 250, 251, 252, 255, 262, 262]}, "(ζ, ζ, 0)": {"ζ = 0": [0, 0, 0, 15, 15, 22, 22, 31, 31, 32, 36, 39, 46, 48, 54, 54, 55, 56, 56, 57, 57, 57, 59, 59, 60, 61, 62, 62, 64, 64, 65, 66, 66, 71, 74, 82, 91, 92, 92, 92, 93, 93, 96, 96, 101, 101, 106, 106, 115, 115, 116, 116, 116, 118, 124, 124, 125, 125, 131, 134, 145, 145, 146, 146, 168, 168, 169, 170, 177, 179, 194, 195, 245, 245, 247, 249, 249, 250, 250, 254, 254, 257, 269, 269], "ζ = 1/3*": [26, 26, 37, 40, 40, 43, 44, 44, 44, 46, 46, 50, 50, 51, 52, 55, 56, 58, 58, 60, 60, 61, 61, 65, 65, 67, 68, 68, 70, 70, 72, 72, 73, 73, 75, 75, 85, 85, 91, 91, 92, 98, 98, 99, 99, 99, 99, 102, 111, 111, 115, 115, 115, 118, 121, 122, 122, 123, 125, 125, 144, 145, 149, 149, 167, 169, 175, 175, 175, 175, 189, 189, 239, 239, 245, 245, 246, 250, 250, 250, 251, 255, 260, 260], "ζ = 1/2": [20, 29, 29, 30, 34, 41, 42, 42, 44, 46, 49, 49, 51, 54, 54, 55, 55, 55, 59, 59, 60, 61, 62, 63, 63, 64, 66, 66, 70, 70, 72, 72, 73, 75, 75, 80, 86, 87, 87, 94, 94, 94, 96, 98, 98, 99, 101, 103, 111, 111, 113, 114, 117, 120, 120, 121, 123, 123, 127, 128, 145, 145, 148, 148, 168, 169, 174, 175, 175, 175, 190, 190, 239, 240, 244, 246, 247, 248, 250, 251, 252, 255, 262, 262]}, "(0, 0, ζ)": {"ζ = 0": [0, 0, 0, 15, 15, 22, 22, 31, 31, 32, 36, 39, 46, 46, 54, 54, 56, 56, 57, 57, 57, 58, 59, 59, 60, 61, 62, 64, 64, 65, 65, 66, 66, 74, 74, 76, 91, 92, 92, 92, 93, 93, 96, 96, 101, 101, 106, 106, 115, 115, 116, 116, 116, 118, 124, 124, 125, 125, 131, 134, 145, 145, 146, 146, 168, 168, 169, 169, 178, 179, 194, 195, 245, 245, 249, 249, 250, 250, 254, 254, 254, 254, 269, 269], "ζ = 1/4*": [4, 4, 12, 12, 12, 24, 24, 30, 30, 32, 33, 38, 47, 47, 53, 53, 56, 56, 57, 57, 58, 58, 58, 59, 61, 62, 64, 65, 65, 65, 65, 67, 67, 73, 73, 74, 91, 92, 93, 93, 93, 93, 95, 95, 102, 102, 105, 105, 115, 115, 116, 116, 116, 118, 124, 124, 125, 125, 132, 134, 145, 145, 146, 146, 168, 168, 169, 169, 178, 179, 194, 195, 246, 246, 248, 248, 251, 251, 253, 253, 254, 254, 269, 269], "ζ = 1/2": [8, 8, 8, 8, 23, 23, 28, 28, 28, 28, 35, 35, 50, 50, 50, 50, 55, 55, 57, 57, 57, 57, 60, 60, 60, 60, 65, 65, 65, 65, 69, 69, 70, 70, 70, 70, 92, 92, 92, 92, 94, 94, 94, 94, 104, 104, 104, 104, 115, 115, 115, 115, 117, 117, 124, 124, 124, 124, 133, 133, 146, 146, 146, 146, 168, 168, 168, 168, 178, 178, 194, 194, 247, 247, 247, 247, 252, 252, 252, 252, 254, 254, 269, 269]}}, "density_of_states": {"bin_width_cm-1": 20, "percent_of_modes": [1, 8, 17, 17, 11, 11, 7, 5, 7, 2, 0, 1, 11, 2]}, "mean_frequency_cm-1": 113, "mean_frequency_by_element_cm-1": {"Rb": 61, "Rh": 193, "Br": 113}, "debye_temperature_of_the_mean_frequency_K": 217, "widest_gap_cm-1": 44, "branch_groups": [{"branches": 60, "range_cm-1": [0, 134], "kinetic_energy_percent": {"Br": 65, "Rb": 30}}, {"branches": 4, "range_cm-1": [144, 149], "kinetic_energy_percent": {"Br": 86, "Rh": 14}}, {"branches": 6, "range_cm-1": [167, 179], "kinetic_energy_percent": {"Br": 92}}, {"branches": 2, "range_cm-1": [189, 195], "kinetic_energy_percent": {"Br": 96}}, {"branches": 12, "range_cm-1": [239, 269], "kinetic_energy_percent": {"Rh": 63, "Br": 37}}], "zero_point_energy_meV_per_atom": 21.1, "vibrational_free_energy_meV_per_atom": {"50 K": 19, "100 K": 11, "200 K": -19, "298 K": -60, "600 K": -232, "1000 K": -519}, "vibrational_entropy_J_per_K_mol_atoms": {"50 K": 9.4, "100 K": 20.8, "200 K": 35.8, "298 K": 45.3, "600 K": 62.4, "1000 K": 75.1}, "isochoric_heat_capacity_J_per_K_mol_atoms": {"50 K": 13.0, "100 K": 19.6, "200 K": 23.2, "298 K": 24.1, "600 K": 24.7, "1000 K": 24.9}, "isochoric_specific_heat_at_298_K_J_per_g_K": 0.286, "mean_on_site_force_constant_N_per_m": {"Rb": 20, "Rh": 267, "Br": 77}, "rms_displacement_along_one_axis_at_298_K_Å": {"Rb": 0.182, "Rh": 0.125, "Br": 0.159}, "rms_displacement_along_one_axis_at_0_K_Å": {"Rb": 0.06, "Rh": 0.038, "Br": 0.052}, "rms_displacement_by_axis_at_298_K_Å": {"Rb": {"c": 0.191, "perpendicular to c": 0.177}, "Rh": {"c": 0.138, "perpendicular to c": 0.118}, "Br": {"c": 0.167, "perpendicular to c": 0.154}}}, "structure": {"cell": {"a": 7.25, "c": 18.469}, "sites": [["Rb", "2b", 0, 0, 0.25], ["Rb", "4f", "1/3", "2/3", 0.0687], ["Rh", "4f", "1/3", "2/3", 0.6637], ["Br", "6h", 0.5087, 0.0174, 0.25], ["Br", "12k", 0.172, 0.344, 0.589]], "relaxed_in": "r²SCAN+rVV10", "starting_structure": "a guess, made by putting other elements into another crystal's structure, and relaxing or resizing it with learned potentials"}, "ground_state": {"method": "r²SCAN+rVV10", "program": "dft", "energy_above_hull_meV_per_atom": 0, "magnetic_order": "none"}, "notes_on_the_results": {"notes": ["The optical frequencies at Γ are without the shift of the longitudinal modes, which takes none above the highest.", "The zone's boundary is listed only where a wave doubles the cell. The softest mode there has 63% of its kinetic energy on Br, 23% on Rb and 15% on Rh, and moves the atoms mostly perpendicular to c."]}, "run_times": {"this_property": ["r²SCAN+rVV10 single point, 45 runs: from 24 s (28 atoms, 72 k-points) to 2.8 min (56 atoms, 36 k-points) on 16 vCPUs, summing to 79 min.", "r²SCAN DFPT permittivity and Born charges with their ground state (28 atoms, 50 k-points, further k-points of its own for the field's response): 43 s on 16 vCPUs (Intel Xeon).", "phonopy, phonon spectrum and thermal properties from given force constants (28 atoms): 4 s on 4 vCPUs (AMD EPYC).", "phonopy, phonon density of states from given force constants (28 atoms): 2 s on 4 vCPUs (AMD EPYC).", "phonopy, phonon dispersion from given force constants (28 atoms): 1 s on 4 vCPUs (AMD EPYC).", "Together these used 21 vCPU-hours."]}}